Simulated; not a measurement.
{"material": "I-43d Bi₄Ge₃O₁₂(110) on Pm-3m LaAlO₃(110)", "family": "junctions of semiconductors and insulators", "design": {"substrate": "LaAlO3 Pm-3m", "film": "Bi4Ge3O12", "fit": 1}, "method": "One abrupt interface between two stoichiometric slabs in vacuum, at 0 K, with the film strained to the substrate. Indices are on the axes of each space group's standard setting. Each crystal was relaxed beforehand in r²SCAN+rVV10 in VASP. The learned potential PET-MAD ranked its faces and endings, and with D3 chose the arrangement, and but for magnetic metals and some other magnets set the film's thinning and inner displacements and each slab's far face, which DFT holds as they are. r²SCAN+rVV10 in our DFT code (PAW, 480 eV, dipole correction) relaxed up to 6 Å on each side of the interface, and the same atoms of each slab alone, for up to three pairs of endings. The values are those of the pair with the highest work of separation less the cost of its two cuts, which is the potential's less what the bare slabs gain in DFT. Band edges are those of the unstrained bulk crystals in HSE06, plus any spin–orbit shift, lined up by the atoms' potentials in each slab's middle, and followed to the interface along any field there. The spin–orbit shifts of Bi₄Ge₃O₁₂ are HSE06's own, on that build. They're how far the whole zone's edges move, against the mean potential, when the coupling is turned on. The spin–orbit shifts of LaAlO₃ are from r²SCAN in VASP.", "check_against_measurements": {"summary": "The valence offsets were compared with published measurements on 103 pairs, whatever face was measured, and the conduction offsets on 40, many of them derived from measured gaps. They were 0.91 and 0.93 eV off (root mean square). Half of the valence offsets were within 0.38 eV, but 19 missed by over 1 eV, and the worst by 3.9 eV. Sorted afterwards, those with a face that is said to be made neutral by a partly filled plane, or with a warning of a field, did no better than predicting no change, and those with a gap of over 6 eV were about 1.2 eV off. The work and the dipole are unchecked. About a fifth of the library was added after this comparison: most of its magnets, ordered alloys and semimetals, every crystal of over 24 atoms, and those with Pr, Nd or a noble gas.", "properties": {"valence offset": {"bar": "missed, with a mean error in a change of 0.92 eV, against a bar of 0.35 and 1.76 for predicting no change", "least_change_taken_as_resolved": "0.95 eV"}, "conduction offset": {"bar": "missed, with a mean error in a change of 0.70 eV, against a bar of 0.35 and 1.42 for predicting no change", "least_change_taken_as_resolved": "0.95 eV"}}}, "warnings": ["Only those faces of Bi₄Ge₃O₁₂ that have small cells were tried, so it may have one of lower energy.", "Nothing tests how far the two crystals would react in time, or whether this interface could be grown. Other faces, endings or oxygen contents can give very different values."], "caution": "Some of these results are doubtful; see the notes after them.", "substrate": {"formula": "LaAlO3", "space_group": "Pm-3m", "lattice_lengths_A": [3.775, 3.775, 3.775], "face": "(110)", "cells_in_the_ending": 1, "outer_planes_before_relaxing": "O, LaAlO at 1.3 Å, O₂ at 2.7 Å (the cut goes through a plane of O₂, and leaves it partly filled, with O)", "on_the_relaxed_bare_face": "each element's outermost atom lies at a depth of 0.0 Å for O, 0.9 Å for La and 1.1 Å for Al", "hse06_gap_eV": 4.87, "r2scan_rvv10_gap_without_spin_orbit_coupling_eV": 4.0, "spin_orbit_coupling_included": true, "bare_ionisation_energy_eV": 7.39, "bare_electron_affinity_eV": 2.53}, "film": {"formula": "Bi4Ge3O12", "space_group": "I-43d", "lattice_lengths_A": [10.468, 10.468, 10.468], "face": "(110)", "cells_in_the_ending": 1, "outer_planes_before_relaxing": "O, Bi at 0.6 Å, O at 1.0 Å, GeO₂ at 1.7 Å (the cut goes through a plane of GeO₂, and leaves it partly filled, with O)", "on_the_relaxed_bare_face": "each element's outermost atom lies at a depth of 0.0 Å for O, 0.6 Å for Bi and 1.1 Å for Ge", "note": "The lattice lengths are the unstrained crystal's, and the bare levels the strained film's.", "hse06_gap_eV": 4.44, "r2scan_rvv10_gap_without_spin_orbit_coupling_eV": 4.15, "spin_orbit_coupling_included": true, "bare_ionisation_energy_eV": 7.37, "bare_electron_affinity_eV": 2.93}, "fit": "1 cell of Bi₄Ge₃O₁₂(110) on 4 of LaAlO₃(110), with [1-11] along [1-12], in 80.6 Å² and 235 atoms; the film is strained by +2.0% and +2.0% in the plane and −0.8% along its normal", "values": {"valence_offset_eV": -0.68, "conduction_offset_eV": -1.11, "work_of_separation_J_per_m2": 1.44, "shortest_distance_across_A": 1.85, "interface_dipole_eV": -0.7, "alignment": "staggered (type II), with the lower conduction edge in Bi₄Ge₃O₁₂ and the higher valence edge in LaAlO₃"}, "standard_errors": {}, "definitions": {"valence_offset_eV": "The film's valence edge less the substrate's.", "conduction_offset_eV": "The film's conduction edge less the substrate's.", "work_of_separation_J_per_m2": "The energy to part the interface into two relaxed slabs, with the film still strained.", "shortest_distance_across_A": "The shortest distance between an atom of the substrate and one of the film.", "interface_dipole_eV": "How far joining raises the film's levels against the substrate's, from where a common vacuum level puts them."}, "search": ["the learned potential PET-MAD, with D3's dispersion, relaxed 32 placings of 2 pairs of endings, and has a work of separation of 1.58 J/m² for this one", "LaAlO₃ ends, before relaxing and in one cell of its face, in O, LaAlO at 1.3 Å, O₂ at 2.7 Å (the cut goes through a plane of O₂, and leaves it partly filled, with O)", "Bi₄Ge₃O₁₂ ends, before relaxing and in one cell of its face, in O, Bi at 0.6 Å, O at 1.0 Å, GeO₂ at 1.7 Å (the cut goes through a plane of GeO₂, and leaves it partly filled, with O)"], "other_endings": null, "bonding": "shortest distance across 1.85 Å (O–Al, the film's atom first); contacts within 1.17 times their covalent radii and 0.7 Å of both atoms' shortest: O–Al 1.2 per nm² at 1.85 Å, Bi–O 6.2 per nm² at 2.15–2.36 Å, O–La 8.7 per nm² at 2.39–2.83 Å", "structure": {"cell_A": [[7.55, 5.338, 0.0], [-7.55, 5.338, 0.0], [0.0, 0.0, 50.4]], "symbols": "O La Al O O O La Al O O O La Al O O O La Al O O O La Al O O O La Al O O O La Al O O O La Al O O O La Al O O O La Al O O O La Al O O O La Al O O O La Al O O O La Al O O O La Al O O O La Al O O O La Al O O O La Al O O O La Al O O O La Al O O O La Al O O O La Al O O O La Al O O O La Al O O O La Al O O O La Al O O O La Al O O O La Al O O O Bi O Ge O O Bi O O Ge O O Bi O O Ge O O Bi Bi O O Ge O O Bi O O Ge O O Bi O O Ge O O Bi Bi O O Ge O O Bi O O Ge O O Bi O O Ge O O Bi Bi O O Ge O O Bi O O Ge O O Bi O O Ge O O Bi Bi O O Ge O O Bi O O Ge O O Bi O O Ge O Bi O", "substrate_atoms": 140, "positions_from_the_learned_potential_A": [[5.66, 4.32, 6.67], [3.78, 5.28, 7.63], [-1.89, 8.16, 7.74], [-3.77, 7.87, 7.57], [-1.89, 6.62, 8.88], [-1.89, 9.23, 9.19], [-3.78, 7.99, 10.38], [5.66, 5.34, 10.35], [3.78, 5.36, 10.35], [5.66, 4.06, 11.76], [-1.89, 6.72, 11.65], [-3.77, 5.34, 13.03], [-1.89, 8.01, 13.03], [-3.77, 8.01, 13.03], [-1.89, 6.67, 14.36], [5.66, 4.0, 14.36], [-3.77, 8.01, 15.7], [-1.89, 5.34, 15.7], [-3.77, 5.34, 15.7], [-1.89, 9.34, 17.03], [-1.89, 6.67, 17.03], [-3.77, 5.34, 18.37], [-1.89, 8.01, 18.37], [-3.77, 8.01, 18.37], [-1.86, 6.69, 19.69], [5.59, 4.04, 19.66], [-3.76, 8.0, 20.97], [-1.84, 5.35, 21.02], [-3.78, 5.46, 21.04], [-2.0, 9.26, 22.27], [-1.72, 6.64, 22.37], [-3.76, 5.37, 23.51], [-1.94, 8.02, 23.68], [-3.84, 7.78, 23.5], [5.31, 4.06, 24.94], [1.89, 4.32, 6.67], [0.0, 5.28, 7.63], [1.89, 2.82, 7.74], [0.0, 2.53, 7.57], [-5.66, 6.62, 8.88], [1.89, 3.9, 9.19], [-0.0, 2.65, 10.38], [1.89, 5.34, 10.35], [0.0, 5.36, 10.35], [1.89, 4.06, 11.76], [1.89, 1.38, 11.65], [0.0, 0.0, 13.03], [1.89, 2.67, 13.03], [0.0, 2.67, 13.03], [1.89, 1.33, 14.36], [1.89, 4.0, 14.36], [-0.0, 2.67, 15.7], [-5.66, 5.34, 15.7], [0.0, 0.0, 15.7], [1.89, 4.0, 17.03], [1.89, 1.33, 17.03], [0.0, 0.0, 18.37], [1.89, 2.67, 18.37], [-0.0, 2.67, 18.37], [1.85, 1.38, 19.74], [1.95, 4.06, 19.64], [0.02, 2.62, 21.04], [-5.71, 5.32, 21.07], [0.0, 10.56, 20.88], [1.96, 3.96, 22.25], [-5.79, 6.57, 22.48], [-0.07, 10.14, 25.36], [1.87, 2.74, 23.56], [0.03, 2.85, 23.69], [2.11, 3.87, 25.03], [-5.66, 4.32, 6.67], [0.0, 10.61, 7.63], [1.89, 8.16, 7.74], [0.0, 7.87, 7.57], [1.89, 6.62, 8.88], [1.89, 9.23, 9.19], [-0.0, 7.99, 10.38], [-5.66, 5.34, 10.35], [0.0, 0.02, 10.35], [-5.66, 4.06, 11.76], [1.89, 6.72, 11.65], [0.0, 5.34, 13.03], [1.89, 8.01, 13.03], [-0.0, 8.01, 13.03], [1.89, 6.67, 14.36], [-5.66, 4.0, 14.36], [0.0, 8.01, 15.7], [1.89, 5.34, 15.7], [0.0, 5.34, 15.7], [1.89, 9.34, 17.03], [1.89, 6.67, 17.03], [0.0, 5.34, 18.37], [1.89, 8.01, 18.37], [0.0, 8.01, 18.37], [1.86, 6.73, 19.77], [-5.58, 4.06, 19.64], [-0.04, 8.02, 21.11], [1.83, 5.34, 21.04], [-0.0, 5.23, 20.9], [2.05, 9.18, 22.24], [1.71, 6.53, 22.64], [0.04, 5.32, 24.3], [1.84, 8.08, 23.66], [-0.01, 8.16, 23.85], [-5.35, 4.01, 24.96], [-1.89, 4.32, 6.67], [-3.77, 5.28, 7.63], [-1.89, 2.82, 7.74], [3.78, 7.87, 7.57], [5.66, 6.62, 8.88], [-1.89, 3.9, 9.19], [3.77, 7.99, 10.38], [-1.89, 5.34, 10.35], [-3.77, 5.36, 10.35], [-1.89, 4.06, 11.76], [-1.89, 1.38, 11.65], [3.77, 5.34, 13.03], [-1.89, 2.67, 13.03], [3.77, 8.01, 13.03], [5.66, 6.67, 14.36], [-1.89, 4.0, 14.36], [3.77, 8.01, 15.7], [5.66, 5.34, 15.7], [3.77, 5.34, 15.7], [-1.89, 4.0, 17.03], [5.66, 6.67, 17.03], [3.77, 5.34, 18.37], [-1.89, 2.67, 18.37], [3.77, 8.01, 18.37], [-1.86, 1.36, 19.72], [-1.96, 4.03, 19.65], [-3.76, 2.68, 20.93], [5.72, 5.33, 21.06], [3.76, 5.47, 21.05], [-2.03, 3.95, 22.24], [-1.81, 1.29, 22.43], [3.8, 5.27, 23.47], [-1.79, 2.73, 23.53], [3.81, 7.66, 23.84], [-2.04, 3.92, 24.88], [-0.6, 1.98, 43.73], [-0.74, 8.28, 43.18], [1.45, 8.23, 43.25], [6.29, 6.17, 42.64], [4.81, 5.24, 42.87], [-0.29, 10.12, 42.09], [-0.58, 3.89, 42.34], [-0.07, 6.76, 41.77], [-2.67, 7.69, 41.98], [1.59, 7.47, 41.7], [-1.4, 2.11, 41.35], [2.95, 6.5, 41.29], [3.74, 4.51, 41.21], [-4.79, 5.9, 41.25], [-2.26, 4.71, 41.18], [-3.12, 6.28, 41.0], [0.81, 3.94, 40.72], [1.57, 8.49, 40.26], [-6.4, 5.27, 40.05], [-2.95, 2.66, 39.88], [4.89, 5.66, 39.63], [-2.79, 6.84, 39.35], [0.58, 3.42, 39.04], [1.72, 2.12, 38.8], [-1.06, 2.82, 38.73], [-0.32, 7.09, 38.75], [-0.75, 9.21, 38.58], [-5.03, 4.81, 38.36], [5.36, 4.78, 38.16], [0.75, 4.77, 37.93], [3.93, 3.84, 37.76], [-4.07, 7.05, 37.58], [-3.44, 2.7, 37.53], [1.38, 7.45, 37.4], [2.53, 8.77, 37.25], [-1.51, 6.85, 36.96], [5.78, 5.71, 36.73], [-1.62, 2.52, 36.33], [2.16, 5.19, 36.33], [2.0, 3.05, 35.93], [-5.29, 4.18, 35.7], [-1.24, 6.1, 35.4], [-2.4, 4.78, 35.26], [0.34, 5.37, 35.13], [-0.3, 9.72, 35.08], [0.15, 1.17, 34.9], [4.52, 7.44, 34.72], [1.59, 2.11, 34.5], [-1.34, 7.43, 34.26], [-4.53, 6.52, 34.09], [-4.08, 4.38, 33.9], [2.85, 5.35, 33.87], [5.57, 4.8, 33.72], [4.41, 6.11, 33.59], [0.92, 9.52, 33.29], [1.19, 3.04, 33.06], [1.03, 5.18, 32.65], [-2.75, 7.85, 32.66], [-2.58, 5.71, 32.25], [4.7, 6.85, 32.02], [0.64, 8.78, 31.72], [1.8, 7.46, 31.58], [-0.93, 8.01, 31.45], [-0.3, 1.71, 31.41], [-0.75, 3.85, 31.22], [2.44, 4.77, 31.05], [-2.25, 4.74, 30.85], [0.69, 9.95, 30.41], [-3.72, 3.86, 30.48], [3.41, 7.03, 30.26], [-3.36, 7.97, 30.28], [1.5, 2.03, 30.28], [2.63, 3.34, 30.01], [-1.35, 1.92, 29.42], [-1.77, 5.61, 29.4], [-1.47, 8.14, 29.12], [-5.31, 5.2, 28.92], [2.33, 8.48, 28.12], [2.29, 3.83, 28.36], [6.35, 6.11, 28.11], [5.29, 4.78, 28.64], [0.49, 0.34, 27.71], [-0.07, 4.51, 28.49], [0.96, 6.34, 28.71], [-2.94, 7.67, 27.41], [1.16, 7.38, 27.28], [5.78, 6.47, 26.5], [1.86, 6.63, 25.86], [3.68, 4.22, 26.63], [-3.67, 5.17, 26.82], [-0.74, 5.55, 26.76], [-2.35, 6.25, 26.54], [-0.22, 8.38, 26.93], [-3.61, 3.04, 26.08], [-2.05, 6.61, 24.88]], "relaxed_positions_A": [[5.66, 4.32, 6.67], [3.78, 5.28, 7.63], [-1.89, 8.16, 7.74], [-3.77, 7.87, 7.57], [-1.89, 6.62, 8.88], [-1.89, 9.23, 9.19], [-3.78, 7.99, 10.38], [5.66, 5.34, 10.35], [3.78, 5.36, 10.35], [5.66, 4.06, 11.76], [-1.89, 6.72, 11.65], [-3.77, 5.34, 13.03], [-1.89, 8.01, 13.03], [-3.77, 8.01, 13.03], [-1.89, 6.67, 14.36], [5.66, 4.0, 14.36], [-3.77, 8.01, 15.7], [-1.89, 5.34, 15.7], [-3.77, 5.34, 15.7], [-1.89, 9.34, 17.03], [-1.89, 6.67, 17.03], [-3.77, 5.34, 18.37], [-1.89, 8.01, 18.37], [-3.77, 8.01, 18.37], [-1.86, 6.7, 19.72], [5.59, 4.03, 19.68], [-3.76, 8.0, 20.96], [-1.83, 5.35, 21.04], [-3.77, 5.47, 21.06], [-2.0, 9.26, 22.29], [-1.7, 6.63, 22.42], [-3.76, 5.38, 23.53], [-1.94, 8.03, 23.7], [-3.84, 7.8, 23.51], [5.31, 4.07, 24.97], [1.89, 4.32, 6.67], [0.0, 5.28, 7.63], [1.89, 2.82, 7.74], [0.0, 2.53, 7.57], [-5.66, 6.62, 8.88], [1.89, 3.9, 9.19], [-0.0, 2.65, 10.38], [1.89, 5.34, 10.35], [0.0, 5.36, 10.35], [1.89, 4.06, 11.76], [1.89, 1.38, 11.65], [0.0, 0.0, 13.03], [1.89, 2.67, 13.03], [0.0, 2.67, 13.03], [1.89, 1.33, 14.36], [1.89, 4.0, 14.36], [0.0, 2.67, 15.7], [-5.66, 5.34, 15.7], [0.0, 0.0, 15.7], [1.89, 4.0, 17.03], [1.89, 1.33, 17.03], [0.0, 0.0, 18.37], [1.89, 2.67, 18.37], [0.0, 2.67, 18.37], [1.85, 1.39, 19.77], [1.95, 4.05, 19.66], [0.02, 2.62, 21.05], [-5.71, 5.32, 21.09], [0.01, 10.56, 20.91], [1.96, 3.97, 22.28], [-5.8, 6.56, 22.53], [-0.08, 10.14, 25.37], [1.87, 2.73, 23.58], [0.03, 2.87, 23.72], [2.12, 3.85, 25.07], [-5.66, 4.32, 6.67], [0.0, 10.61, 7.63], [1.89, 8.16, 7.74], [0.0, 7.87, 7.57], [1.89, 6.62, 8.88], [1.89, 9.23, 9.19], [-0.0, 7.99, 10.38], [-5.66, 5.34, 10.35], [0.0, 0.02, 10.35], [-5.66, 4.06, 11.76], [1.89, 6.72, 11.65], [0.0, 5.34, 13.03], [1.89, 8.01, 13.03], [0.0, 8.01, 13.03], [1.89, 6.67, 14.36], [-5.66, 4.0, 14.36], [0.0, 8.01, 15.7], [1.89, 5.34, 15.7], [0.0, 5.34, 15.7], [1.89, 9.34, 17.03], [1.89, 6.67, 17.03], [0.0, 5.34, 18.37], [1.89, 8.01, 18.37], [0.0, 8.01, 18.37], [1.85, 6.74, 19.8], [-5.58, 4.06, 19.66], [-0.04, 8.02, 21.11], [1.82, 5.33, 21.05], [0.0, 5.22, 20.94], [2.06, 9.18, 22.26], [1.7, 6.54, 22.68], [0.02, 5.33, 24.27], [1.85, 8.09, 23.68], [-0.0, 8.16, 23.9], [-5.35, 4.0, 25.0], [-1.89, 4.32, 6.67], [-3.77, 5.28, 7.63], [-1.89, 2.82, 7.74], [3.78, 7.87, 7.57], [5.66, 6.62, 8.88], [-1.89, 3.9, 9.19], [3.77, 7.99, 10.38], [-1.89, 5.34, 10.35], [-3.77, 5.36, 10.35], [-1.89, 4.06, 11.76], [-1.89, 1.38, 11.65], [3.77, 5.34, 13.03], [-1.89, 2.67, 13.03], [3.77, 8.01, 13.03], [5.66, 6.67, 14.36], [-1.89, 4.0, 14.36], [3.77, 8.01, 15.7], [5.66, 5.34, 15.7], [3.77, 5.34, 15.7], [-1.89, 4.0, 17.03], [5.66, 6.67, 17.03], [3.77, 5.34, 18.37], [-1.89, 2.67, 18.37], [3.77, 8.01, 18.37], [-1.86, 1.36, 19.74], [-1.96, 4.03, 19.67], [-3.76, 2.69, 20.93], [5.73, 5.33, 21.07], [3.75, 5.47, 21.06], [-2.03, 3.95, 22.28], [-1.82, 1.29, 22.47], [3.8, 5.27, 23.47], [-1.8, 2.73, 23.56], [3.81, 7.65, 23.9], [-2.04, 3.92, 24.91], [-0.6, 2.0, 43.75], [-0.75, 8.29, 43.2], [1.45, 8.25, 43.26], [6.29, 6.18, 42.66], [4.8, 5.25, 42.88], [-0.3, 10.13, 42.1], [-0.58, 3.9, 42.36], [-0.08, 6.77, 41.78], [-2.68, 7.7, 42.0], [1.58, 7.48, 41.71], [-1.41, 2.12, 41.37], [2.95, 6.51, 41.3], [3.74, 4.52, 41.22], [-4.8, 5.91, 41.27], [-2.27, 4.72, 41.19], [-3.13, 6.29, 41.02], [0.8, 3.95, 40.73], [1.56, 8.5, 40.28], [-6.41, 5.28, 40.06], [-2.95, 2.67, 39.9], [4.88, 5.67, 39.65], [-2.79, 6.85, 39.37], [0.57, 3.43, 39.06], [1.71, 2.13, 38.81], [-1.07, 2.83, 38.74], [-0.33, 7.1, 38.77], [-0.76, 9.22, 38.6], [-5.04, 4.82, 38.38], [5.35, 4.79, 38.18], [0.75, 4.78, 37.95], [3.92, 3.85, 37.78], [-4.08, 7.06, 37.59], [-3.45, 2.71, 37.55], [1.37, 7.46, 37.41], [2.53, 8.78, 37.27], [-1.52, 6.86, 36.98], [5.77, 5.73, 36.75], [-1.63, 2.53, 36.34], [2.15, 5.2, 36.35], [2.0, 3.06, 35.94], [-5.3, 4.19, 35.71], [-1.25, 6.11, 35.42], [-2.4, 4.79, 35.28], [0.33, 5.38, 35.14], [-0.31, 9.73, 35.09], [0.14, 1.19, 34.91], [4.52, 7.45, 34.74], [1.58, 2.12, 34.52], [-1.35, 7.44, 34.28], [-4.54, 6.53, 34.11], [-4.09, 4.39, 33.92], [2.84, 5.36, 33.88], [5.56, 4.81, 33.74], [4.4, 6.12, 33.6], [0.92, 9.53, 33.31], [1.18, 3.05, 33.08], [1.02, 5.2, 32.67], [-2.76, 7.86, 32.67], [-2.59, 5.72, 32.27], [4.69, 6.86, 32.04], [0.63, 8.79, 31.74], [1.79, 7.47, 31.6], [-0.93, 8.02, 31.46], [-0.31, 1.72, 31.42], [-0.76, 3.86, 31.24], [2.43, 4.78, 31.07], [-2.26, 4.74, 30.87], [0.7, 9.97, 30.44], [-3.74, 3.86, 30.54], [3.4, 7.05, 30.25], [-3.36, 7.98, 30.31], [1.49, 2.04, 30.33], [2.62, 3.35, 30.03], [-1.33, 1.95, 29.45], [-1.8, 5.61, 29.42], [-1.49, 8.16, 29.12], [-5.3, 5.21, 28.93], [2.33, 8.48, 28.21], [2.28, 3.81, 28.38], [6.37, 6.12, 28.15], [5.32, 4.82, 28.73], [0.5, 0.36, 27.73], [-0.08, 4.52, 28.52], [0.96, 6.34, 28.78], [-2.95, 7.69, 27.43], [1.16, 7.38, 27.35], [5.78, 6.49, 26.55], [1.89, 6.61, 25.95], [3.65, 4.25, 26.63], [-3.69, 5.18, 26.86], [-0.74, 5.57, 26.81], [-2.36, 6.26, 26.57], [-0.21, 8.39, 26.99], [-3.61, 3.04, 26.11], [-2.05, 6.62, 24.91]], "largest_force_eV_per_A": 0.05}, "notes_on_the_results": {"warnings": ["LaAlO₃'s bare levels, and so the dipole, are those of its partly filled plane, and may be far from a real surface's. So may the line-up, where the crystals hardly bond.", "Bi₄Ge₃O₁₂'s bare levels, and so the dipole, are those of its partly filled plane, and may be far from a real surface's. So may the line-up, where the crystals hardly bond.", "The joined cell has rearranged, moving an atom of La in LaAlO₃ by 1.7 Å and an atom of O in Bi₄Ge₃O₁₂ by 1.9 Å, and another search could end elsewhere.", "The crystals have begun to react or mix, and the values include that. These atoms have lost at least half of their shortest bonds to their own crystal, and are bonded to the other: 1 La of LaAlO₃ (from O to O).", "The comparison with measurements had no search of the whole zone, and took every spin–orbit shift from r²SCAN, so it doesn't test how the edges of Bi₄Ge₃O₁₂ are found here."], "why_null": "Values of other_endings that aren't known to be sound are left out."}, "run_times": ["structure search with the learned potential PET-MAD and D3 (235 atoms): 997 s on 16 vCPUs (Intel Xeon).", "r²SCAN+rVV10 potentials and edges of a bulk crystal in our DFT code, 2 runs (5 to 38 atoms): 4 to 28 s each on 16 vCPUs (AMD EPYC).", "HSE06 band edges of a bulk crystal in our DFT code (5 atoms): 5 s on 16 vCPUs (AMD EPYC).", "HSE06 band edges of a bulk crystal in our DFT code (38 atoms): 45 s on 60 vCPUs (AMD EPYC).", "r²SCAN+rVV10 relaxation of a slab in our DFT code, 5 runs (95 to 235 atoms): 86 to 1,384 s each on 16 vCPUs (Intel Xeon).", "r²SCAN+rVV10 single point of a slab in our DFT code, 2 runs (235 atoms): 382 to 418 s each on 60 vCPUs (Intel Xeon).", "r²SCAN+rVV10 single point of a slab in our DFT code, 3 runs (95 to 140 atoms): 107 to 248 s each on 16 vCPUs (Intel Xeon).", "HSE06 band edges of LaAlO₃, at listed points and over the zone, in our DFT code (5 atoms): 9 s on 16 vCPUs (AMD EPYC).", "HSE06 band edges of Bi₄Ge₃O₁₂, at listed points and over the zone, in our DFT code (38 atoms): 43 s on 16 vCPUs (AMD EPYC).", "HSE06 band edges of Bi₄Ge₃O₁₂ over the zone, without and with spin–orbit coupling, each started from r²SCAN, in our DFT code (38 atoms): 4,048 s on 16 vCPUs (Intel Xeon)."]}